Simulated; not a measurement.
{"series": "Ordered monolayers: R = 12,12,12-trifluorododecyl; bare Mo(110); 4.77 molecules per nm²", "what_changes": "the head", "about": "These values are gathered from the members' own records, and the series may have further members that aren't given here. A pair of members is compared in the methods that have both. The methods disagree on it if two put it in opposite orders, each by more than any stated margin, and it's otherwise too close to tell if one is within that margin. Signs are counted likewise. A percentage is null where the mean size is within the margin. Agreement between methods doesn't show that they're right.", "quantities": [{"quantity": "the energy of the equation, per molecule, in eV", "methods_and_checks": ["Plane-wave PAW DFT in VASP 6.6.1, at 0 K with no vibrations. rev-vdW-DF2 relaxed the structures, and r²SCAN+rVV10, optB88-vdW and BEEF-vdW are single points on those. These calculations missed our marks against measured monolayers, as their changes of work function are off by 69 to 87%, mostly too negative, and their energies are unchecked. A second, harder search of 55 random layers found a packing over 0.1 eV lower for 3 of them, by up to 0.3 eV (16%). It moved their changes of work function, which depend strongly on the packing, by about 0.14 eV (12%) on average, and by up to 1.6 eV."], "members": [{"member": "R–COOH → RCOO* + ½ H₂", "note": "A carboxylate has bent over, and binds through its carbon too, with two single C–O bonds. Its dipole is unlike the upright form's.", "rev-vdW-DF2": -3.26, "r²SCAN+rVV10": -3.48, "optB88-vdW": -3.74, "BEEF-vdW": -2.43}, {"member": "R–PO(OH)₂ → RPO₃H* + ½ H₂", "rev-vdW-DF2": -3.8, "r²SCAN+rVV10": -4.1, "optB88-vdW": -4.35, "BEEF-vdW": -3.06}, {"member": "R–SH → RS* + ½ H₂", "rev-vdW-DF2": -3.38, "r²SCAN+rVV10": -3.67, "optB88-vdW": -3.75, "BEEF-vdW": -2.88}], "agreement": {"margin": 0.1, "all methods": {"on_each_member's_sign": {"agree": 3, "disagree": 0}, "on_each_pair's_order": {"agree": 2, "disagree": 0, "too_close_to_tell": 1}}, "r²SCAN+rVV10 against rev-vdW-DF2": {"on_each_member's_sign": {"agree": 3, "disagree": 0}, "on_each_pair's_order": {"agree": 3, "disagree": 0}, "mean_difference": -0.27, "mean_absolute_difference_as_percent_of_the_mean_size": 7.8, "mean_absolute_difference_in_changes_between_members_as_percent_of_their_mean_size": 14.8}, "optB88-vdW against rev-vdW-DF2": {"on_each_member's_sign": {"agree": 3, "disagree": 0}, "on_each_pair's_order": {"agree": 2, "disagree": 0, "too_close_to_tell": 1}, "mean_difference": -0.467, "mean_absolute_difference_as_percent_of_the_mean_size": 13.4, "mean_absolute_difference_in_changes_between_members_as_percent_of_their_mean_size": 33.3}, "BEEF-vdW against rev-vdW-DF2": {"on_each_member's_sign": {"agree": 3, "disagree": 0}, "on_each_pair's_order": {"agree": 3, "disagree": 0}, "mean_difference": 0.69, "mean_absolute_difference_as_percent_of_the_mean_size": 19.8, "mean_absolute_difference_in_changes_between_members_as_percent_of_their_mean_size": 61.1}}}, {"quantity": "the change of work function, in eV", "methods_and_checks": ["Plane-wave PAW DFT in VASP 6.6.1, at 0 K with no vibrations. rev-vdW-DF2 relaxed the structures, and r²SCAN+rVV10, optB88-vdW and BEEF-vdW are single points on those. These calculations missed our marks against measured monolayers, as their changes of work function are off by 69 to 87%, mostly too negative, and their energies are unchecked. A second, harder search of 55 random layers found a packing over 0.1 eV lower for 3 of them, by up to 0.3 eV (16%). It moved their changes of work function, which depend strongly on the packing, by about 0.14 eV (12%) on average, and by up to 1.6 eV."], "members": [{"member": "R–COOH → RCOO* + ½ H₂", "note": "A carboxylate has bent over, and binds through its carbon too, with two single C–O bonds. Its dipole is unlike the upright form's.", "rev-vdW-DF2": 0.53, "r²SCAN+rVV10": 0.51, "optB88-vdW": 0.61, "BEEF-vdW": 0.73}, {"member": "R–PO(OH)₂ → RPO₃H* + ½ H₂", "rev-vdW-DF2": -1.21, "r²SCAN+rVV10": -1.27, "optB88-vdW": -1.16, "BEEF-vdW": -1.01}, {"member": "R–SH → RS* + ½ H₂", "rev-vdW-DF2": -0.81, "r²SCAN+rVV10": -0.86, "optB88-vdW": -0.75, "BEEF-vdW": -0.62}], "agreement": {"margin": 0.3, "all methods": {"on_each_member's_sign": {"agree": 3, "disagree": 0}, "on_each_pair's_order": {"agree": 3, "disagree": 0}}, "r²SCAN+rVV10 against rev-vdW-DF2": {"on_each_member's_sign": {"agree": 3, "disagree": 0}, "on_each_pair's_order": {"agree": 3, "disagree": 0}, "mean_difference": -0.0433, "mean_absolute_difference_as_percent_of_the_mean_size": 5.1, "mean_absolute_difference_in_changes_between_members_as_percent_of_their_mean_size": 2.3}, "optB88-vdW against rev-vdW-DF2": {"on_each_member's_sign": {"agree": 3, "disagree": 0}, "on_each_pair's_order": {"agree": 3, "disagree": 0}, "mean_difference": 0.0633, "mean_absolute_difference_as_percent_of_the_mean_size": 7.5, "mean_absolute_difference_in_changes_between_members_as_percent_of_their_mean_size": 1.7}, "BEEF-vdW against rev-vdW-DF2": {"on_each_member's_sign": {"agree": 3, "disagree": 0}, "on_each_pair's_order": {"agree": 3, "disagree": 0}, "mean_difference": 0.197, "mean_absolute_difference_as_percent_of_the_mean_size": 23.1, "mean_absolute_difference_in_changes_between_members_as_percent_of_their_mean_size": 0.6}}}]}